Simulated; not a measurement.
{"property": "ideal tensile strength", "host": "Ru", "host_structure": "fcc", "load": "tension along [1 0 0]", "hydrostatic_pressure_GPa": -2, "series": ["The ideal strength of fcc Ru in tension along [1 0 0], by pressure"], "definition": "The crystal is stretched along [1 0 0], which is z, with its atoms and the other five stresses relaxed. The x axis is along [0 1 0]. The pressure, which is negative in tension, is applied first and kept. Strains are from that state, and stresses are beyond it. The ideal strength is the first peak of the true stress against the engineering strain, along a path that keeps the cell's periodicity and the symmetry that the load leaves. It is an upper bound for a crystal with no defects, and real ones usually fail far below it.", "method": "r²SCAN, PBEsol and RPBE each relaxed the crystal and followed its own path, in VASP 6.6.1 (a patched build), in a cell of 1 atom with 19,683 k-points and Methfessel–Paxton smearing of 0.16 eV. All values are from plane waves to 600 eV and the PAW dataset Ru_sv_GW. Stresses were corrected for the basis's Pulay stress. An optimiser of ours relaxed whatever the load's symmetry leaves free, until what was left should change the stress by about 1% or 0.02 GPa, though a point, even the peak, can be some 6% high where the crystal is about to give way. The highest point was then nudged, within that symmetry, and relaxed again more tightly. A fall of under 2% or 0.12 GPa isn't counted as a peak. The peak is the highest calculated point, so its strain can be off by half a step, and its stress can be about 2% low. The runs had no spin, and at the highest stress a start from parallel moments found no lower state. r²SCAN's path was tested near its highest stress, and further back if it was unstable there. The test took the phonons by finite displacements (Phonopy), at the 32 wavevectors of a supercell of 32 atoms with 216 k-points, and long waves in every direction from the elastic constants under that stress. It misses instabilities at other wavevectors, and any that has healed by that strain. Wavevectors are in the conventional cell's reciprocal vectors. There is no spin–orbit coupling, zero-point motion or temperature.", "known_errors": "Values of this sort haven't been checked against measurements. In a sample of cases, a finer k-mesh with less smearing moved most peaks by under 1%, but several metals' by up to 7%. Where a curve pauses, the mesh can also decide whether that pause counts as the first peak, and so change the value severalfold. Single points in a second code, our DFT code, on the same structures gave most peak stresses within 2%, and all over 1 GPa within 6%. A metal's first slope is less certain than its peak. ", "peak_stress_GPa": {"r2SCAN": 48.0, "PBEsol": 50.3, "RPBE": 42.7}, "agreement": "The methods span 7.6 GPa, or 16% of their mean size.", "strain_at_the_peak_percent": {"r2SCAN": 22.5, "PBEsol": 22.5, "RPBE": 22.5}, "how_the_path_ends": {"r2SCAN, PBEsol and RPBE": "The stress passes through a smooth peak."}, "earlier_instability": "In r²SCAN the path becomes unstable at about 6.8% strain and 21.6 GPa, which is 45% of its highest stress, by a soft phonon at q = (0, 1, 0). Beyond that the crystal would leave this path. It may fail there, or turn into a less symmetric form that carries more, which wasn't followed.", "unstrained_crystal": {"space_group": "Fm-3m (225)", "conventional_cell_to_which_the_indices_refer": {"r2SCAN": {"a_ang": 3.793}, "PBEsol": {"a_ang": 3.777}, "RPBE": {"a_ang": 3.838}}, "structure_r2SCAN": {"cell_ang": [[1.896, 1.896, 0.0], [0.0, 1.896, 1.896], [1.896, 0.0, 1.896]], "atoms_ang": ["Ru 0.000 0.000 0.000"]}}, "path_r2SCAN": {"columns": ["strain_percent", "stress_GPa", "enthalpy_meV_per_atom", "volume_change_percent", "strain_along_x_percent", "strain_along_y_percent", "the_Ru–Ru_bond_that_stretches_most_ang"], "rows": ["0.0 | 0.0 | 0.0 | 0.0 | 0.0 | 0.0 | 2.682", "1.0 | 3.3 | 1.4 | 0.4 | -0.3 | -0.3 | 2.691", "2.5 | 8.0 | 8.4 | 0.9 | -0.8 | -0.8 | 2.705", "5.0 | 16.2 | 33.3 | 2.0 | -1.5 | -1.5 | 2.731", "7.5 | 23.9 | 74.5 | 3.1 | -2.0 | -2.0 | 2.758", "10.0 | 30.7 | 129.9 | 4.4 | -2.6 | -2.6 | 2.786", "12.5 | 36.7 | 197.7 | 5.7 | -3.1 | -3.1 | 2.816", "15.0 | 41.6 | 275.8 | 7.1 | -3.5 | -3.5 | 2.847", "17.5 | 45.1 | 361.3 | 8.4 | -3.9 | -3.9 | 2.878", "20.0 | 47.1 | 451.4 | 9.7 | -4.4 | -4.4 | 2.909", "22.5 | 48.0 | 543.6 | 10.9 | -4.9 | -4.9 | 2.941", "25.0 | 47.7 | 635.3 | 12.0 | -5.3 | -5.3 | 2.973", "27.5 | 47.1 | 725.1 | 13.2 | -5.8 | -5.8 | 3.006", "30.0 | 46.4 | 813.1 | 14.4 | -6.2 | -6.2 | 3.04"]}, "tests_of_stability_r2SCAN": {"columns": ["strain_percent", "lowest_phonon", "stiffness_of_the_softest_long_wave_GPa"], "rows": ["5.0 | 2.23 THz at q = (0, 1, 0) | 120.8", "7.5 | 1.43i THz at q = (0, 1, 0) | 121.1", "12.5 | 3.21i THz at q = (0, 1, 0) | 112.4", "20.0 | 4.28i THz at q = (0, 1, 0) | 39.9"]}, "path_PBEsol_strain_percent_and_stress_GPa": "0.0 0.0; 1.0 3.34; 2.5 8.28; 5.0 16.8; 7.5 24.9; 10.0 32.0; 12.5 38.2; 15.0 43.3; 17.5 47.1; 20.0 49.4; 22.5 50.3; 25.0 50.1; 27.5 49.8; 30.0 49.2", "path_RPBE_strain_percent_and_stress_GPa": "0.0 -0.01; 1.0 2.96; 2.5 7.26; 5.0 14.6; 7.5 21.5; 10.0 27.5; 12.5 32.8; 15.0 37.1; 17.5 40.2; 20.0 42.0; 22.5 42.7; 25.0 42.4; 27.5 41.9; 30.0 41.3", "at_the_highest_stress_r2SCAN": {"space_group": "I4/mmm (139)", "stresses_xx_yy_zz_yz_xz_xy_GPa_tension_positive": [-0.01, -0.01, 48.0, 0.0, 0.0, 0.0], "bonds_in_the_cell_with_their_lengths_unstrained_and_here_ang": ["4 Ru–Ru: 2.68 to 2.94", "2 Ru–Ru: 2.68 to 2.55"], "structure": {"cell_ang": [[1.804, 1.804, 0.0], [0.0, 1.804, 2.323], [1.804, 0.0, 2.323]], "atoms_ang": ["Ru 0.000 0.000 0.000"]}}, "run_times": ["r²SCAN relaxation of the crystal, in VASP, 2 runs (1 atoms): 88 to 188 s each on 16 vCPUs (AMD EPYC).", "r²SCAN relaxations along the path, in VASP (1 atoms): 714 s on 16 vCPUs (AMD EPYC).", "r²SCAN single point at the peak, and a trial of moments, in VASP (1 atoms): 164 s on 16 vCPUs (Intel Xeon).", "r²SCAN phonons and stiffness of the unstrained crystal, in VASP (32 atoms): 2,394 s on 32 vCPUs (AMD EPYC).", "r²SCAN phonons and stiffness of the strained crystal, in VASP, 4 runs (32 atoms): 2,126 to 3,813 s each on 32 vCPUs (AMD EPYC, Intel Xeon).", "PBEsol relaxation of the crystal, in VASP (1 atoms): 53 s on 16 vCPUs (AMD EPYC).", "PBEsol relaxations along the path, in VASP (1 atoms): 369 s on 16 vCPUs (AMD EPYC).", "RPBE relaxation of the crystal, in VASP (1 atoms): 28 s on 16 vCPUs (AMD EPYC).", "RPBE relaxations along the path, in VASP (1 atoms): 383 s on 16 vCPUs (AMD EPYC)."]}